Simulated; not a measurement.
{"material": "I-42d CdSnP₂(100) on P6₃mc InN(11-20)", "family": "junctions of semiconductors and insulators", "design": {"substrate": "InN", "film": "CdSnP2", "fit": 1}, "method": "One abrupt interface between two stoichiometric slabs in vacuum, at 0 K, with the film strained to the substrate. Indices are on the axes of each space group's standard setting. Each crystal was relaxed beforehand in r²SCAN+rVV10 in VASP. The learned potential PET-MAD ranked its faces and endings, and with D3 chose the arrangement, and but for magnetic metals and some other magnets set the film's thinning and inner displacements and each slab's far face, which DFT holds as they are. r²SCAN+rVV10 in our DFT code (PAW, 480 eV, dipole correction) relaxed up to 6 Å on each side of the interface, and the same atoms of each slab alone, for up to three pairs of endings. The values are those of the pair with the highest work of separation less the cost of its two cuts, which is the potential's less what the bare slabs gain in DFT. Band edges are those of the unstrained bulk crystals in HSE06, plus any spin–orbit shift from r²SCAN in VASP, lined up by the atoms' potentials in each slab's middle, and followed to the interface along any field there.", "check_against_measurements": {"summary": "The valence offsets were compared with published measurements on 103 pairs, whatever face was measured, and the conduction offsets on 40, many of them derived from measured gaps. They were 0.91 and 0.93 eV off (root mean square). Half of the valence offsets were within 0.38 eV, but 19 missed by over 1 eV, and the worst by 3.9 eV. Sorted afterwards, those with a face that is said to be made neutral by a partly filled plane, or with a warning of a field, did no better than predicting no change, and those with a gap of over 6 eV were about 1.2 eV off. The work and the dipole are unchecked. About a fifth of the library was added after this comparison: most of its magnets, ordered alloys and semimetals, every crystal of over 24 atoms, and those with Pr, Nd or a noble gas.", "properties": {"valence offset": {"bar": "missed, with a mean error in a change of 0.92 eV, against a bar of 0.35 and 1.76 for predicting no change", "least_change_taken_as_resolved": "0.95 eV"}, "conduction offset": {"bar": "missed, with a mean error in a change of 0.70 eV, against a bar of 0.35 and 1.42 for predicting no change", "least_change_taken_as_resolved": "0.95 eV"}}}, "warnings": ["Nothing tests how far the two crystals would react in time, or whether this interface could be grown. Other faces, endings or oxygen contents can give very different values."], "caution": "Some of these results are doubtful; see the notes after them.", "substrate": {"formula": "InN", "space_group": "P6_3mc", "lattice_lengths_A": [3.54, 3.54, 5.723], "face": "(11-20)", "cells_in_the_ending": 1, "outer_planes_before_relaxing": "In₂N₂, In₂N₂ at 1.8 Å", "on_the_relaxed_bare_face": "each element's outermost atom lies at a depth of 0.0 Å for N and 0.2 Å for In", "hse06_gap_eV": 0.68, "r2scan_rvv10_gap_without_spin_orbit_coupling_eV": 0.04, "spin_orbit_coupling_included": true, "bare_ionisation_energy_eV": 5.96, "bare_electron_affinity_eV": 5.27}, "film": {"formula": "CdSnP2", "space_group": "I-42d", "lattice_lengths_A": [5.911, 5.911, 11.564], "face": "(100)", "cells_in_the_ending": 1, "outer_planes_before_relaxing": "P₂, Cd₂Sn₂ at 1.5 Å, P₄ at 3.0 Å (the cut goes through a plane of P₄, and leaves it partly filled, with P₂)", "on_the_relaxed_bare_face": "each element's outermost atom lies at a depth of 0.0 Å for P, 1.5 Å for Sn and 1.7 Å for Cd", "note": "The lattice lengths are the unstrained crystal's, and the bare levels the strained film's.", "hse06_gap_eV": 1.2, "r2scan_rvv10_gap_without_spin_orbit_coupling_eV": 0.82, "spin_orbit_coupling_included": true, "bare_ionisation_energy_eV": 5.48, "bare_electron_affinity_eV": 4.28}, "fit": "1 cell of CdSnP₂(100) on 2 of InN(11-20), with [010] along [1-100], in 70.2 Å² and 168 atoms; the film is strained by +3.7% and −1.0% in the plane and −1.6% along its normal", "values": {"valence_offset_eV": 0.65, "conduction_offset_eV": 1.16, "work_of_separation_J_per_m2": 1.35, "shortest_distance_across_A": 1.74, "interface_dipole_eV": 0.17, "alignment": "staggered (type II), with the lower conduction edge in InN and the higher valence edge in CdSnP₂"}, "standard_errors": {"valence_offset_eV": 0.2, "conduction_offset_eV": 0.2, "interface_dipole_eV": 0.2}, "definitions": {"valence_offset_eV": "The film's valence edge less the substrate's.", "conduction_offset_eV": "The film's conduction edge less the substrate's.", "work_of_separation_J_per_m2": "The energy to part the interface into two relaxed slabs, with the film still strained.", "shortest_distance_across_A": "The shortest distance between an atom of the substrate and one of the film.", "interface_dipole_eV": "How far joining raises the film's levels against the substrate's, from where a common vacuum level puts them.", "standard_errors": "Rough allowances for tied endings, a field in a slab, charge in r²SCAN's bands or a semimetal's gap on the k-mesh. They aren't statistical, and leave out the method's own error."}, "search": ["the learned potential PET-MAD, with D3's dispersion, relaxed 32 placings, and has a work of separation of 1.38 J/m² for this one", "InN ends, before relaxing and in one cell of its face, in In₂N₂, In₂N₂ at 1.8 Å", "CdSnP₂ ends, before relaxing and in one cell of its face, in P₂, Cd₂Sn₂ at 1.5 Å, P₄ at 3.0 Å (the cut goes through a plane of P₄, and leaves it partly filled, with P₂)"], "other_endings": [], "bonding": "shortest distance across 1.74 Å (P–N, the film's atom first); contacts within 1.17 times their covalent radii and 0.7 Å of both atoms' shortest: P–N 2.8 per nm² at 1.74–1.77 Å, Cd–N 2.8 per nm² at 2.21–2.27 Å, Sn–In 2.8 per nm² at 3.07–3.23 Å", "structure": {"cell_A": [[0.0, 6.132, 0.0], [-11.446, 0.0, 0.0], [0.0, 0.0, 60.48]], "symbols": "In In N N In In N N In In N N In In N N In In N N In In N N In In N N In In N N In In N N In In N N In In N N In In N N In In N N In In N N In In N N In In N N In In N N In In N N In In N N In In N N In In N N In In N N In In N N In In N N In In N N In In N N P P Cd Cd Sn Sn P P P P Cd Cd Sn Sn P P P P Cd Cd Sn Sn P P P P Cd Cd Sn Sn P P P P Cd Cd Sn Sn P P P P Cd Cd Sn Sn P P P P Cd Cd Sn Sn P P P P Cd Cd Sn Sn P P", "substrate_atoms": 104, "positions_from_the_learned_potential_A": [[-5.85, 3.88, 7.82], [-2.99, 2.25, 7.81], [-2.15, 4.13, 7.57], [-5.01, 2.0, 7.56], [-5.71, 0.99, 9.32], [-2.85, 5.14, 9.32], [-2.15, 1.03, 9.36], [-5.01, 5.1, 9.36], [-5.72, 4.08, 11.15], [-2.86, 2.05, 11.15], [-2.17, 4.1, 11.12], [-5.03, 2.03, 11.12], [-5.71, 1.02, 12.9], [-2.85, 5.11, 12.9], [-2.16, 1.02, 12.9], [-5.02, 5.11, 12.9], [-5.71, 4.09, 14.67], [-2.85, 2.04, 14.67], [-2.16, 4.09, 14.67], [-5.02, 2.04, 14.67], [-5.71, 1.02, 16.44], [-2.85, 5.11, 16.44], [-2.16, 1.02, 16.44], [-5.02, 5.11, 16.44], [-5.71, 4.09, 18.21], [-2.85, 2.04, 18.21], [-2.16, 4.09, 18.21], [-5.02, 2.04, 18.21], [-5.71, 1.02, 19.98], [-2.85, 5.11, 19.98], [-2.16, 1.02, 19.98], [-5.02, 5.11, 19.98], [-5.71, 4.09, 21.75], [-2.85, 2.04, 21.75], [-2.16, 4.09, 21.75], [-5.02, 2.04, 21.75], [-5.71, 1.02, 23.52], [-2.85, 5.11, 23.52], [-2.16, 1.02, 23.52], [-5.02, 5.11, 23.52], [-5.76, 4.07, 25.26], [-2.9, 2.06, 25.22], [-2.12, 4.06, 25.23], [-5.07, 2.02, 25.35], [-5.74, 0.99, 27.14], [-2.95, 5.15, 26.84], [-2.13, 0.99, 26.93], [-5.09, 5.07, 27.05], [-5.51, 3.97, 28.91], [-2.79, 1.88, 28.74], [-2.29, 4.12, 28.61], [-4.93, 1.88, 28.94], [-0.12, 3.88, 7.82], [-8.71, 2.25, 7.81], [-7.87, 4.13, 7.57], [-10.73, 2.0, 7.56], [-11.44, 0.99, 9.32], [-8.57, 5.14, 9.32], [-7.88, 1.03, 9.36], [-10.74, 5.1, 9.36], [-11.44, 4.08, 11.15], [-8.58, 2.05, 11.15], [-7.89, 4.1, 11.12], [-10.75, 2.03, 11.12], [-11.44, 1.02, 12.9], [-8.57, 5.11, 12.9], [-7.88, 1.02, 12.9], [-10.74, 5.11, 12.9], [-11.44, 4.09, 14.67], [-8.57, 2.04, 14.67], [-7.88, 4.09, 14.67], [-10.74, 2.04, 14.67], [-11.44, 1.02, 16.44], [-8.57, 5.11, 16.44], [-7.88, 1.02, 16.44], [-10.74, 5.11, 16.44], [-11.44, 4.09, 18.21], [-8.57, 2.04, 18.21], [-7.88, 4.09, 18.21], [-10.74, 2.04, 18.21], [-11.44, 1.02, 19.98], [-8.57, 5.11, 19.98], [-7.88, 1.02, 19.98], [-10.74, 5.11, 19.98], [-11.44, 4.09, 21.75], [-8.57, 2.04, 21.75], [-7.88, 4.09, 21.75], [-10.74, 2.04, 21.75], [-11.44, 1.02, 23.52], [-8.57, 5.11, 23.52], [-7.88, 1.02, 23.52], [-10.74, 5.11, 23.52], [-11.4, 4.11, 25.28], [-8.54, 2.03, 25.29], [-7.92, 4.1, 25.34], [-10.7, 2.08, 25.28], [-11.44, 1.06, 26.96], [-8.5, 5.07, 27.18], [-7.93, 1.02, 27.19], [-10.69, 5.18, 27.05], [-0.09, 4.43, 28.85], [-8.69, 2.12, 28.85], [-7.71, 4.0, 28.93], [-10.92, 2.25, 28.83], [-8.23, 4.57, 52.92], [-6.7, 3.04, 52.87], [-2.71, 0.07, 51.05], [-10.04, 3.98, 51.23], [-7.49, 0.62, 51.51], [-4.74, 4.15, 51.48], [-6.27, 5.3, 49.82], [-3.53, 2.29, 50.12], [-9.17, 1.91, 50.07], [-0.57, 5.15, 50.06], [-7.74, 3.58, 48.59], [-4.79, 0.68, 48.49], [-1.99, 3.58, 48.59], [-10.6, 0.55, 48.55], [-0.55, 2.1, 47.14], [-9.13, 5.23, 47.11], [-3.43, 5.11, 47.11], [-6.28, 2.1, 47.07], [-2.0, 0.56, 45.66], [-10.56, 3.64, 45.66], [-7.7, 0.57, 45.65], [-4.85, 3.63, 45.65], [-6.28, 5.17, 44.23], [-3.41, 2.16, 44.2], [-9.15, 2.04, 44.2], [-0.56, 5.17, 44.16], [-7.72, 3.63, 42.75], [-4.84, 0.57, 42.75], [-1.98, 3.64, 42.74], [-10.58, 0.56, 42.74], [-0.55, 2.1, 41.33], [-9.13, 5.23, 41.29], [-3.43, 5.11, 41.29], [-6.28, 2.1, 41.25], [-2.0, 0.56, 39.84], [-10.56, 3.64, 39.84], [-7.7, 0.57, 39.83], [-4.85, 3.63, 39.83], [-6.28, 5.17, 38.42], [-3.41, 2.16, 38.38], [-9.15, 2.04, 38.38], [-0.56, 5.17, 38.34], [-7.72, 3.63, 36.93], [-4.84, 0.57, 36.93], [-1.98, 3.64, 36.92], [-10.58, 0.56, 36.92], [-0.55, 2.1, 35.51], [-9.13, 5.23, 35.47], [-3.43, 5.11, 35.47], [-6.28, 2.1, 35.43], [-2.12, 0.67, 34.17], [-10.35, 3.42, 34.03], [-7.71, 0.62, 33.97], [-4.91, 3.68, 34.0], [-6.27, 5.27, 32.46], [-3.55, 2.06, 32.64], [-9.09, 1.93, 32.22], [-0.56, 5.12, 33.07], [-8.21, 4.29, 31.1], [-4.98, 0.8, 30.87], [-1.85, 3.58, 31.63], [-10.58, 6.04, 31.27], [-0.54, 1.74, 30.09], [-3.17, 4.88, 29.91]], "relaxed_positions_A": [[-5.85, 3.88, 7.82], [-2.99, 2.25, 7.81], [-2.15, 4.13, 7.57], [-5.01, 2.0, 7.56], [-5.71, 0.99, 9.32], [-2.85, 5.14, 9.32], [-2.15, 1.03, 9.36], [-5.01, 5.1, 9.36], [-5.72, 4.08, 11.15], [-2.86, 2.05, 11.15], [-2.17, 4.1, 11.12], [-5.03, 2.03, 11.12], [-5.71, 1.02, 12.9], [-2.85, 5.11, 12.9], [-2.16, 1.02, 12.9], [-5.02, 5.11, 12.9], [-5.71, 4.09, 14.67], [-2.85, 2.04, 14.67], [-2.16, 4.09, 14.67], [-5.02, 2.04, 14.67], [-5.71, 1.02, 16.44], [-2.85, 5.11, 16.44], [-2.16, 1.02, 16.44], [-5.02, 5.11, 16.44], [-5.71, 4.09, 18.21], [-2.85, 2.04, 18.21], [-2.16, 4.09, 18.21], [-5.02, 2.04, 18.21], [-5.71, 1.02, 19.98], [-2.85, 5.11, 19.98], [-2.16, 1.02, 19.98], [-5.02, 5.11, 19.98], [-5.71, 4.09, 21.75], [-2.85, 2.04, 21.75], [-2.16, 4.09, 21.75], [-5.02, 2.04, 21.75], [-5.71, 1.02, 23.52], [-2.85, 5.11, 23.52], [-2.16, 1.02, 23.52], [-5.02, 5.11, 23.52], [-5.77, 4.07, 25.27], [-2.9, 2.05, 25.24], [-2.12, 4.05, 25.22], [-5.07, 2.01, 25.34], [-5.74, 0.98, 27.14], [-2.95, 5.12, 26.85], [-2.14, 0.97, 26.93], [-5.09, 5.06, 27.04], [-5.52, 3.95, 28.91], [-2.79, 1.82, 28.78], [-2.33, 4.07, 28.6], [-4.94, 1.86, 28.93], [-0.12, 3.88, 7.82], [-8.71, 2.25, 7.81], [-7.87, 4.13, 7.57], [-10.73, 2.0, 7.56], [-11.44, 0.99, 9.32], [-8.57, 5.14, 9.32], [-7.88, 1.03, 9.36], [-10.74, 5.1, 9.36], [-11.44, 4.08, 11.15], [-8.58, 2.05, 11.15], [-7.89, 4.1, 11.12], [-10.75, 2.03, 11.12], [-11.44, 1.02, 12.9], [-8.57, 5.11, 12.9], [-7.88, 1.02, 12.9], [-10.74, 5.11, 12.9], [-11.44, 4.09, 14.67], [-8.57, 2.04, 14.67], [-7.88, 4.09, 14.67], [-10.74, 2.04, 14.67], [-11.44, 1.02, 16.44], [-8.57, 5.11, 16.44], [-7.88, 1.02, 16.44], [-10.74, 5.11, 16.44], [-11.44, 4.09, 18.21], [-8.57, 2.04, 18.21], [-7.88, 4.09, 18.21], [-10.74, 2.04, 18.21], [-11.44, 1.02, 19.98], [-8.57, 5.11, 19.98], [-7.88, 1.02, 19.98], [-10.74, 5.11, 19.98], [-11.44, 4.09, 21.75], [-8.57, 2.04, 21.75], [-7.88, 4.09, 21.75], [-10.74, 2.04, 21.75], [-11.44, 1.02, 23.52], [-8.57, 5.11, 23.52], [-7.88, 1.02, 23.52], [-10.74, 5.11, 23.52], [-11.4, 4.1, 25.29], [-8.55, 2.03, 25.31], [-7.93, 4.09, 25.34], [-10.71, 2.07, 25.27], [-11.44, 1.05, 26.98], [-8.52, 5.06, 27.2], [-7.93, 1.01, 27.17], [-10.7, 5.16, 27.06], [-0.12, 4.42, 28.88], [-8.69, 2.11, 28.85], [-7.7, 3.99, 28.93], [-10.91, 2.24, 28.82], [-8.17, 4.67, 52.95], [-6.64, 3.14, 52.9], [-2.65, 0.17, 51.08], [-9.98, 4.09, 51.26], [-7.43, 0.73, 51.55], [-4.68, 4.26, 51.51], [-6.21, 5.4, 49.86], [-3.48, 2.39, 50.15], [-9.11, 2.02, 50.1], [-0.51, 5.25, 50.09], [-7.68, 3.69, 48.63], [-4.73, 0.78, 48.52], [-1.93, 3.68, 48.62], [-10.54, 0.66, 48.59], [-0.49, 2.2, 47.18], [-9.07, 5.33, 47.14], [-3.37, 5.21, 47.14], [-6.22, 2.21, 47.1], [-1.94, 0.67, 45.69], [-10.5, 3.74, 45.69], [-7.64, 0.68, 45.68], [-4.79, 3.73, 45.68], [-6.22, 5.27, 44.27], [-3.35, 2.26, 44.23], [-9.09, 2.15, 44.23], [-0.5, 5.27, 44.19], [-7.66, 3.73, 42.78], [-4.78, 0.68, 42.78], [-1.92, 3.74, 42.77], [-10.52, 0.67, 42.77], [-0.49, 2.2, 41.36], [-9.07, 5.33, 41.32], [-3.37, 5.21, 41.32], [-6.22, 2.21, 41.28], [-1.94, 0.67, 39.87], [-10.5, 3.74, 39.87], [-7.64, 0.68, 39.86], [-4.79, 3.73, 39.86], [-6.22, 5.27, 38.45], [-3.35, 2.26, 38.41], [-9.09, 2.15, 38.41], [-0.5, 5.27, 38.37], [-7.66, 3.73, 36.96], [-4.78, 0.68, 36.96], [-1.92, 3.74, 36.95], [-10.52, 0.67, 36.95], [-0.49, 2.2, 35.54], [-9.07, 5.33, 35.5], [-3.37, 5.21, 35.5], [-6.22, 2.21, 35.46], [-2.04, 0.75, 34.15], [-10.3, 3.54, 34.09], [-7.65, 0.73, 33.98], [-4.82, 3.75, 34.02], [-6.2, 5.35, 32.5], [-3.46, 2.16, 32.61], [-9.08, 2.05, 32.35], [-0.49, 5.21, 33.06], [-8.1, 4.24, 31.16], [-4.99, 0.88, 30.9], [-1.74, 3.69, 31.58], [-10.43, 6.05, 31.22], [-0.52, 1.69, 30.1], [-3.22, 4.89, 29.89]], "largest_force_eV_per_A": 0.026}, "notes_on_the_results": {"known_limit": "Our DFT code often warns that a k-mesh, which is shifted off Γ, lacks the crystal's symmetry. For 107 bulk crystals with that warning, the HSE06 gaps were within 0.1 eV of VASP's. Its effect on the slabs is untested. ", "warnings": ["r²SCAN all but closes InN's gap, so its edges are less sure.", "CdSnP₂'s bare levels, and so the dipole, are those of its partly filled plane, and may be far from a real surface's. So may the line-up, where the crystals hardly bond.", "In r²SCAN's narrower gaps the two crystals' bands overlap, so charge that passes between them may make the offsets too small."]}, "run_times": ["structure search with the learned potential PET-MAD and D3 (168 atoms): 323 s on 16 vCPUs (AMD EPYC).", "r²SCAN+rVV10 potentials and edges of a bulk crystal in our DFT code, 2 runs (4 to 8 atoms): 4 to 12 s each on 16 vCPUs (AMD EPYC).", "HSE06 band edges of a bulk crystal in our DFT code, 2 runs (4 to 8 atoms): 6 to 9 s each on 16 vCPUs (AMD EPYC).", "r²SCAN+rVV10 relaxation of a slab in our DFT code, 3 runs (64 to 168 atoms): 120 to 1,323 s each on 16 vCPUs (AMD EPYC, Intel Xeon).", "r²SCAN+rVV10 single point of a slab in our DFT code, 3 runs (64 to 168 atoms): 43 to 406 s each on 16 vCPUs (AMD EPYC, Intel Xeon)."]}